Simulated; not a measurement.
{"formula": "BaGa2O4", "space_group": "Cmc2_1", "property": "lattice thermal conductivity", "of": {"temperature_K": 300}, "method": {"name": "the phonons' Boltzmann equation with three-phonon, four-phonon and isotope scattering, and wave-like tunnelling between branches, on forces from r²SCAN", "program": "The DFT code, phono3py 4.13 and FourPhonon 1.3, with our own scripts for the force constants", "known_error": "In our test of r²SCAN near 300 K on 44 crystals that are bonded in three dimensions, it lay typically 13% above single crystals' measured values and 50% above polycrystals', and one in ten was off by a factor of 2."}, "notes": ["The crystal is taken as perfectly ordered, and any mixing of its elements on one kind of site, as in a solid solution, would usually lower the conductivity, and greatly if their masses differ widely.", "The conductivity is a mean over directions, for the perfect lattice as it is at 0 K, whether or not that survives to this temperature.", "The force constants were fitted to the forces in 70 randomly displaced supercells, with Born charges found by perturbation theory with r²SCAN.", "The strongest bonds set the cubic forces' share, which says little of a loosely held atom.", "The carriers' medians are weighted by the heat that each mode carries, and that of the free path needn't be the product of the other two. These medians follow whichever modes still carry the heat, so more scattering can raise them.", "Branches are counted from the lowest at each wavevector.", "The phonons' mesh has 210 wavevectors, and a listed mode's share of the heat is that of all its equivalent wavevectors together. The modes nearest Γ also stand for the longer waves that the mesh misses, so their shares, and those of the lowest frequencies, depend on the mesh.", "Tunnelling between branches is in the conductivity, and is left out of the shares of the heat and of the medians.", "The grains' walls are taken to scatter every phonon. The values by axis within one grain have the bulk crystal's tunnelling.", "An element's sites are numbered in the order in which the structure lists them.", "Wavevectors q are in the reciprocal axes of the conventional cell. After ≡ comes the shortest equivalent one.", "The remaining notes are on the crystal's structure and ground state.", "The gap in r²SCAN is typically 20 to 30% too narrow, by our tests."], "structure": {"cell": {"a": 8.51, "b": 18.835, "c": 5.337}, "sites": [["Ba", "4a", 0, 0.1195, 0], ["Ba", "4a", 0, 0.37, 0.4643], ["Ga", "8b", 0.2042, 0.2102, 0.4728], ["Ga", "8b", 0.216, 0.0442, 0.4935], ["O", "4a", 0, 0.0525, 0.4845], ["O", "4a", 0, 0.2205, 0.3655], ["O", "8b", 0.2101, 0.3732, 0.8515], ["O", "8b", 0.2116, 0.2107, 0.818], ["O", "8b", 0.2243, 0.4635, 0.324]], "relaxed_in": "r²SCAN", "starting_structure": "a guess, made by putting other elements into another crystal's structure, and relaxing or resizing it with learned potentials"}, "values": {"conductivity_W_per_m_K": 2.4, "conductivity_by_axis_W_per_m_K": {"a": 2.4, "b": 2.2, "c": 2.5}, "isotopically_pure_conductivity_W_per_m_K": 2.4, "conductivity_in_100_nm_grains_W_per_m_K": 1.7, "conductivity_by_axis_within_one_100_nm_grain_W_per_m_K": {"a": 1.6, "b": 1.6, "c": 2.0}, "frequency_below_which_heat_is_carried_in_100_nm_grains_cm-1": {"50%": 48, "90%": 197}, "percent_of_heat_by_the_lowest_three_branches_in_100_nm_grains": 70, "lattice_thermal_diffusivity_mm2_per_s": 1.1, "isochoric_heat_capacity_MJ_per_m3_K": 2.12, "heat_carriers": {"median_free_path_nm": 35, "median_speed_km_per_s": 2.4, "median_lifetime_ps": 14, "percent_of_heat_capacity_that_carries_half_the_heat": 0.52}, "frequency_below_which_heat_is_carried_cm-1": {"50%": 43, "90%": 138}, "percent_of_heat_by_frequency_cm-1": {"0 to 25": 14, "25 to 50": 51, "50 to 75": 19, "75 to 100": 4, "100 to 125": 2, "125 to 150": 2, "150 to 175": 1, "175 to 200": 1, "200 to 225": 1, "225 to 250": 1, "over 250": 4}, "percent_of_heat_by_branch": {"1": 25, "2": 29, "3": 25, "4": 3, "5": 2, "6": 1, "7 to 84": 16}, "modes_that_carry_the_most_heat": [{"branch": 3, "at": "q = (1/5, 0, 0)", "equivalent_wavevectors": 2, "frequency_cm-1": 34, "speed_km_per_s": 4.0, "lifetime_ps": 34, "percent_of_heat": 4.9}, {"branch": 3, "at": "q = (0, 1/3, 0)", "equivalent_wavevectors": 2, "frequency_cm-1": 31, "speed_km_per_s": 5.1, "lifetime_ps": 29, "percent_of_heat": 4.3}, {"branch": 2, "at": "q = (1/5, 1/3, 0)", "equivalent_wavevectors": 4, "frequency_cm-1": 26, "speed_km_per_s": 2.6, "lifetime_ps": 47, "percent_of_heat": 4.3}, {"branch": 2, "at": "q = (1/5, 1/3, 1/7)", "equivalent_wavevectors": 8, "frequency_cm-1": 36, "speed_km_per_s": 2.5, "lifetime_ps": 22, "percent_of_heat": 3.8}, {"branch": 3, "at": "q = (1/5, 1/3, 0)", "equivalent_wavevectors": 4, "frequency_cm-1": 45, "speed_km_per_s": 4.3, "lifetime_ps": 14, "percent_of_heat": 3.7}, {"branch": 3, "at": "q = (0, 0, 1/7)", "equivalent_wavevectors": 2, "frequency_cm-1": 47, "speed_km_per_s": 4.8, "lifetime_ps": 11, "percent_of_heat": 2.5}, {"branch": 2, "at": "q = (1/5, 0, 1/7)", "equivalent_wavevectors": 4, "frequency_cm-1": 32, "speed_km_per_s": 2.5, "lifetime_ps": 27, "percent_of_heat": 2.5}, {"branch": 1, "at": "q = (1/5, 0, 0)", "equivalent_wavevectors": 2, "frequency_cm-1": 19, "speed_km_per_s": 2.4, "lifetime_ps": 48, "percent_of_heat": 2.5}], "heat_capacity_weighted_anharmonic_linewidth_percent_of_frequency": 2.3, "cubic_forces_at_classical_thermal_displacements_percent_of_harmonic": 18, "four_phonon_percent_of_heat_carrying_phonons_scattering": 9, "tunnelling_percent_of_conductivity": 15}, "ground_state": {"method": "r²SCAN", "program": "dft", "energy_above_hull_meV_per_atom": 0, "magnetic_order": "none"}, "notes_on_the_results": {"notes": ["The conductivity would be 9% higher without four-phonon scattering, and unchanged in the relaxation-time approximation.", "Our own correction for the longest sound waves, which phono3py's mesh samples poorly, gives 16% of the conductivity.", "Tunnelling isn't calculated again for the mean values without four-phonon scattering, with one isotope of each element and in grains, but is held at 0.35 W/(m K).", "By the fitted force constants, the lowest optical mode at Γ is 70 cm⁻¹, moving the atoms mostly along c, with 96% of its kinetic energy on Ba (92% on Ba2); and the lowest mode of the waves that double the cell, at the zone-boundary point q = (1, 0, 0) ≡ (0, 1, 0), is 40 cm⁻¹, moving the atoms mostly along a, with 43% of its kinetic energy on Ga (38% on Ga1), 34% on Ba (21% on Ba1 and 13% on Ba2) and 23% on O (12% on O4).", "A separate calculation of its harmonic spectrum, by frozen waves, found no imaginary mode at its own wavevectors."]}, "run_times": {"this_property": ["Drawing of randomly displaced supercells: 4 s on 4 vCPUs (AMD EPYC).", "r²SCAN single point, 74 runs: from 9 s (84 atoms, 4 k-points) to 50 s (140 atoms, 6 k-points) on 16 vCPUs (AMD EPYC), summing to 27 min.", "r²SCAN DFPT permittivity and Born charges with their ground state (28 atoms, 24 k-points, further k-points of its own for the field's response): 22 s on 16 vCPUs (AMD EPYC).", "phono3py and FourPhonon, phonon Boltzmann transport with three-phonon scattering and randomly sampled four-phonon processes, after a fit of force constants to given forces (28 atoms, 210 three-phonon q-points): 6.4 min on 16 vCPUs (Intel Xeon).", "Together these used 9.0 vCPU-hours."]}}